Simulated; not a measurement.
{"material": "amorphous Si₅₈Y₄₂ oxide", "family": "silicate, aluminate and oxynitride glasses", "design": {"Al": 0, "Mg": 0, "Sr": 0, "La": 0, "Y": 42, "Sc": 0, "Ta": 0, "Ti": 0, "nitrogen": 0}, "nominal_atomic_percent": {"Si": 20.79, "Y": 15.05, "O": 64.16}, "method": "One small cell of this glass, which a learned potential quenched from the melt. r²SCAN in the DFT code relaxed the atoms without spin, in a cell whose volume the potential had set, and HSE06 was run on the result. A gap lies between a cell's highest filled and lowest empty levels at Γ, so tail and defect states count. The formation energy is from the elements' crystals and O₂ and N₂ molecules, with no correction. The quench is many orders of magnitude faster than any real melt's, and the glass has no hydrogen or pores, so a deposited film may be denser or lighter. This composition may crystallise or unmix when it is really melted.", "check_against_measurements": "None of these values has been checked against measurements.", "atoms_in_the_cell": {"O": 50, "Si": 16, "Y": 12}, "shows_crystalline_order": false, "formation_energy_ev_per_atom": -3.297, "r2scan_gap_ev": 4.911, "hse06_gap_ev": 5.98, "relaxation": {"converged": true, "steps": 9, "energy_change_ev": -0.094, "largest_force_left_ev_per_angstrom": 0.012}, "structure_from_the_learned_potential": {"cubic_cell_side_angstrom": 10.269, "positions_angstrom": {"O": [[4.94, 7.378, 5.856], [1.182, 1.567, 0.364], [2.889, 3.363, 1.046], [5.339, 3.469, 0.25], [8.347, 9.206, 8.669], [0.906, 9.371, 9.128], [8.375, 6.293, 9.019], [3.645, 3.798, 6.381], [7.554, 3.074, 1.624], [5.707, 1.358, 2.034], [7.983, 7.916, 4.758], [5.101, 9.826, 8.526], [9.862, 3.68, 10.199], [8.395, 4.05, 4.227], [3.286, 7.995, 9.005], [9.696, 4.226, 6.67], [7.634, 2.629, 6.267], [0.243, 1.219, 5.17], [4.928, 1.964, 7.817], [5.886, 9.281, 4.039], [6.416, 1.386, 9.786], [0.951, 5.633, 2.235], [5.202, 1.859, 5.167], [3.487, 8.731, 3.841], [5.771, 7.228, 8.488], [8.499, 6.569, 2.034], [9.852, 7.093, 6.923], [7.339, 5.399, 6.094], [1.753, 8.488, 6.167], [0.854, 6.62, 4.552], [1.07, 3.926, 4.121], [2.29, 8.683, 1.097], [4.258, 5.54, 1.419], [2.797, 1.01, 2.44], [3.603, 4.952, 9.191], [3.178, 5.55, 3.843], [0.269, 9.563, 3.483], [9.731, 1.806, 2.678], [8.132, 0.353, 4.076], [3.743, 1.028, 10.266], [2.846, 1.375, 6.192], [1.812, 5.899, 6.945], [5.445, 8.518, 0.469], [9.292, 9.082, 0.731], [5.305, 6.952, 3.281], [7.173, 9.69, 6.366], [9.444, 1.115, 9.187], [1.065, 2.905, 8.285], [0.944, 6.921, 9.994], [5.676, 4.46, 3.453]], "Si": [[4.907, 1.038, 9.128], [1.557, 5.383, 3.704], [4.545, 5.49, 2.99], [7.339, 9.382, 4.808], [6.322, 2.366, 0.908], [0.985, 7.098, 6.156], [3.985, 4.359, 0.329], [4.878, 8.343, 9.211], [1.878, 8.226, 9.852], [0.271, 2.358, 9.549], [8.294, 4.076, 5.918], [4.204, 2.274, 6.331], [4.81, 8.059, 4.437], [9.634, 9.725, 9.54], [9.767, 0.701, 3.801], [2.609, 1.768, 1.051]], "Y": [[0.047, 5.424, 8.596], [7.542, 1.0, 7.733], [6.733, 2.413, 3.84], [3.975, 5.825, 7.29], [0.314, 7.788, 2.092], [2.049, 10.09, 4.868], [7.405, 6.04, 3.831], [9.657, 3.832, 2.157], [7.633, 7.529, 0.238], [1.308, 3.059, 6.13], [7.712, 7.4, 7.159], [4.301, 9.745, 1.988]]}}, "structure_relaxed_by_dft": {"cubic_cell_side_angstrom": 10.269, "positions_angstrom": {"O": [[4.915, 7.355, 5.837], [1.163, 1.57, 0.398], [2.879, 3.402, 0.99], [5.356, 3.461, 0.261], [8.384, 9.222, 8.618], [0.93, 9.381, 9.107], [8.367, 6.31, 9.039], [3.708, 3.793, 6.329], [7.564, 3.052, 1.63], [5.706, 1.359, 2.045], [7.975, 7.926, 4.789], [5.058, 9.843, 8.495], [9.846, 3.662, 10.204], [8.407, 4.072, 4.209], [3.291, 7.981, 9.014], [9.683, 4.188, 6.7], [7.616, 2.643, 6.222], [0.228, 1.203, 5.243], [4.982, 1.988, 7.79], [5.868, 9.28, 4.045], [6.419, 1.361, 9.785], [0.893, 5.634, 2.219], [5.197, 1.808, 5.139], [3.456, 8.765, 3.872], [5.796, 7.268, 8.514], [8.457, 6.661, 2.032], [9.866, 7.036, 6.93], [7.373, 5.416, 6.087], [1.821, 8.364, 6.275], [0.863, 6.62, 4.54], [1.056, 3.921, 4.106], [2.272, 8.706, 1.095], [4.274, 5.555, 1.389], [2.823, 1.065, 2.41], [3.664, 4.951, 9.159], [3.155, 5.53, 3.8], [0.274, 9.54, 3.561], [9.752, 1.768, 2.729], [8.122, 0.357, 4.115], [3.737, 1.074, 10.227], [2.85, 1.381, 6.228], [1.796, 5.747, 6.888], [5.413, 8.577, 0.469], [9.31, 9.085, 0.689], [5.283, 6.963, 3.268], [7.117, 9.695, 6.377], [9.466, 1.128, 9.161], [1.12, 2.916, 8.316], [0.954, 6.931, 9.972], [5.672, 4.475, 3.452]], "Si": [[4.903, 1.059, 9.105], [1.531, 5.375, 3.671], [4.534, 5.497, 2.972], [7.316, 9.387, 4.819], [6.333, 2.343, 0.912], [1.002, 7.003, 6.164], [4.011, 4.37, 0.305], [4.868, 8.37, 9.214], [1.886, 8.235, 9.854], [0.294, 2.366, 9.551], [8.307, 4.085, 5.903], [4.22, 2.256, 6.305], [4.788, 8.059, 4.435], [9.66, 9.731, 9.503], [9.774, 0.68, 3.868], [2.62, 1.808, 1.023]], "Y": [[0.022, 5.409, 8.631], [7.55, 1.017, 7.697], [6.725, 2.428, 3.84], [3.968, 5.807, 7.253], [0.283, 7.799, 2.092], [2.004, 10.018, 5.031], [7.391, 6.053, 3.83], [9.673, 3.778, 2.18], [7.602, 7.573, 0.228], [1.34, 3.117, 6.152], [7.725, 7.404, 7.169], [4.248, 9.774, 2.011]]}}, "run_times": ["a learned potential's quench at 7 K/ps in LAMMPS, 4 melts to a run, 4 runs (399 atoms): 2,358 to 3,654 s each on 4 vCPUs (AMD EPYC).", "a learned potential's quench of 6 small cells in LAMMPS (81 atoms): 161 s on 4 vCPUs (Intel Xeon).", "r²SCAN relaxation, 6 runs (78 to 81 atoms): 40 to 55 s each on 16 vCPUs (AMD EPYC, Intel Xeon).", "r²SCAN single point, 6 runs (78 to 81 atoms): 6 to 11 s each on 16 vCPUs (AMD EPYC, Intel Xeon).", "HSE06 single point, 6 runs (78 to 81 atoms): 20 to 54 s each on 16 vCPUs (Intel Xeon)."]}